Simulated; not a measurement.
{"formula": "Ti4V3Ni5", "space_group": "Amm2", "property": "Bader charges", "method": {"name": "r²SCAN, with Bader's analysis of the density", "program": "our DFT code", "known_error": "In our tests on over 100 crystals, our DFT code's and VASP's mean charges of an element differed by 0.01 e in the median, and by about 0.3 e at most, in perchlorates, where our DFT code's match a calculation with all the electrons."}, "notes": ["Sites are numbered by element in the order of the structure's list, and are given only where an element's atoms differ by 0.05 e or more.", "A Bader charge is not an oxidation state: in a salt it's usually smaller, and in an alloy it also counts how the atoms share the space.", "Our own script averages the atoms' charges, and gives any maximum of the density on a bond between two like atoms of a non-metal or metalloid to those atoms.", "Electrons between the atoms, as in an electride, count as an atom's unless the density has a maximum there.", "The remaining notes are on the crystal's structure and ground state.", "r²SCAN can give a metal moments that are too large, or that the real one lacks, and can choose the wrong order."], "caution": "The crystal's structure or ground state is in some doubt; see the notes after the results.", "values": {"mean_charges_e": {"Ti": 1.21, "V": 0.27, "Ni": -1.13}, "charges_of_unlike_sites_e": {"V1": 0.17, "V2": 0.32, "Ni1": -1.01, "Ni2": -1.33, "Ni3": -1.0}, "mean_basin_volumes_Å3": {"Ti": 11.0, "V": 12.8, "Ni": 15.2}}, "structure": {"cell": {"a": 7.791, "b": 4.839, "c": 8.419}, "sites": [["Ti", "4c", 0.1886, 0, 0], ["Ti", "4c", 0.3224, 0, 0.3349], ["V", "2a", 0, 0, 0.4713], ["V", "4c", 0.2519, 0, 0.6617], ["Ni", "2b", 0.5, 0, 0.8352], ["Ni", "4d", 0, 0.2469, 0.2364], ["Ni", "4e", 0.5, 0.243, 0.0794]], "relaxed_in": "r²SCAN", "starting_structure": "a guess, made by putting other elements into another crystal's structure, and relaxing or resizing it with learned potentials"}, "ground_state": {"method": "r²SCAN", "program": "our DFT code", "energy_above_hull_meV_per_atom": 43, "magnetic_order": "antiferromagnetic", "kind_of_order_is_decided_in_this_method": false}, "notes_on_the_results": {"notes": ["The remaining notes are on the crystal's structure and ground state.", "The magnetic order is undecided, since the lowest states are too close to rank with confidence."]}, "run_times": {"this_property": ["Our DFT code, r²SCAN single point with Bader charges (24 atoms, 300 k-points, spin-polarised): 4.0 min on 16 vCPUs (AMD EPYC)."]}}